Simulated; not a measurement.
{"series": "Paramagnetic pairs with an interstitial F in monoclinic ZrO₂, at the charge -2", "what_changes": "its partner (a small v is a vacancy)", "about": "These values are gathered from the members' own records, and the series may have further members that aren't given here. A pair of members is compared in the methods that have both. The methods disagree on it if two put it in opposite orders, each by more than any stated margin, and it's otherwise too close to tell if one is within that margin. Signs are counted likewise. A percentage is null where the mean size is within the margin. Agreement between methods doesn't show that they're right.", "quantities": [{"quantity": "the principal hyperfine coupling of ¹⁷O, for the shell and along the axis where it's largest in HSE06, in MHz", "methods_and_checks": ["These are calculated by DFT in VASP, in HSE06, a dielectric-dependent PBE0, r²SCAN and PBEsol, all at HSE06's static structure, with no spin–orbit coupling. Even in the hybrids, a small isotropic part can be off by tens of per cent or more for that reason, as each record's tests on radicals show. Each cell has one k-point. For the same spin density a coupling goes as 1/S. Against measured couplings, HSE06's median error in size was 7% for nuclei other than transition-metal guests' own, which passed our check, and 39% for those, which missed it: d³ and d⁵ ions were too small, and the d⁷ and d⁸ ions of Co, Ni and Cu too large."], "members": [{"member": "Nb_Zr, S = 1", "note": "a small coupling of Zr is rough; the PAW file's error in its metal's a is large", "HSE06": 5.89, "DD-PBE0": 5.69, "r²SCAN": 2.09, "PBEsol": 5.79}, {"member": "Ti_Zr, S = 1/2", "note": "a small coupling of Zr is rough; the PAW file's error in its metal's a is large", "HSE06": 7.43, "DD-PBE0": 7.31, "r²SCAN": 5.39, "PBEsol": 7.79}], "agreement": {"margin": 1.0, "all methods": {"on_each_member's_sign": {"agree": 2, "disagree": 0}, "on_each_pair's_order": {"agree": 1, "disagree": 0}}, "DD-PBE0 against HSE06": {"on_each_member's_sign": {"agree": 2, "disagree": 0}, "on_each_pair's_order": {"agree": 1, "disagree": 0}, "mean_difference": -0.16, "mean_absolute_difference_as_percent_of_the_mean_size": 2.4, "mean_absolute_difference_in_changes_between_members_as_percent_of_their_mean_size": 5.2}, "r²SCAN against HSE06": {"on_each_member's_sign": {"agree": 2, "disagree": 0}, "on_each_pair's_order": {"agree": 1, "disagree": 0}, "mean_difference": -2.92, "mean_absolute_difference_as_percent_of_the_mean_size": 43.8, "mean_absolute_difference_in_changes_between_members_as_percent_of_their_mean_size": 114.3}, "PBEsol against HSE06": {"on_each_member's_sign": {"agree": 2, "disagree": 0}, "on_each_pair's_order": {"agree": 1, "disagree": 0}, "mean_difference": 0.13, "mean_absolute_difference_as_percent_of_the_mean_size": 3.5, "mean_absolute_difference_in_changes_between_members_as_percent_of_their_mean_size": 29.9}}}, {"quantity": "the principal hyperfine coupling of ⁹¹Zr, for the shell and along the axis where it's largest in HSE06, in MHz", "methods_and_checks": ["These are calculated by DFT in VASP, in HSE06, a dielectric-dependent PBE0, r²SCAN and PBEsol, all at HSE06's static structure, with no spin–orbit coupling. Even in the hybrids, a small isotropic part can be off by tens of per cent or more for that reason, as each record's tests on radicals show. Each cell has one k-point. For the same spin density a coupling goes as 1/S. Against measured couplings, HSE06's median error in size was 7% for nuclei other than transition-metal guests' own, which passed our check, and 39% for those, which missed it: d³ and d⁵ ions were too small, and the d⁷ and d⁸ ions of Co, Ni and Cu too large."], "members": [{"member": "Nb_Zr, S = 1", "note": "a small coupling of Zr is rough; the PAW file's error in its metal's a is large", "HSE06": -4.07, "DD-PBE0": -4.3, "r²SCAN": -3.63, "PBEsol": -5.24}, {"member": "Ti_Zr, S = 1/2", "note": "a small coupling of Zr is rough; the PAW file's error in its metal's a is large", "HSE06": -5.87, "DD-PBE0": -6.2, "r²SCAN": -6.16, "PBEsol": -7.98}], "agreement": {"margin": 1.0, "all methods": {"on_each_member's_sign": {"agree": 2, "disagree": 0}, "on_each_pair's_order": {"agree": 1, "disagree": 0}}, "DD-PBE0 against HSE06": {"on_each_member's_sign": {"agree": 2, "disagree": 0}, "on_each_pair's_order": {"agree": 1, "disagree": 0}, "mean_difference": -0.28, "mean_absolute_difference_as_percent_of_the_mean_size": 5.6, "mean_absolute_difference_in_changes_between_members_as_percent_of_their_mean_size": 5.6}, "r²SCAN against HSE06": {"on_each_member's_sign": {"agree": 2, "disagree": 0}, "on_each_pair's_order": {"agree": 1, "disagree": 0}, "mean_difference": 0.075, "mean_absolute_difference_as_percent_of_the_mean_size": 7.3, "mean_absolute_difference_in_changes_between_members_as_percent_of_their_mean_size": 40.6}, "PBEsol against HSE06": {"on_each_member's_sign": {"agree": 2, "disagree": 0}, "on_each_pair's_order": {"agree": 1, "disagree": 0}, "mean_difference": -1.64, "mean_absolute_difference_as_percent_of_the_mean_size": 33.0, "mean_absolute_difference_in_changes_between_members_as_percent_of_their_mean_size": 52.2}}}]}